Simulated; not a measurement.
{"series": "Local modes of Ga_Zr–N_O in monoclinic ZrO₂, by charge", "what_changes": "the charge", "about": "These values are gathered from the members' own records, and the series may have further members that aren't given here. A pair of members is compared in the methods that have both. The methods disagree on it if two put it in opposite orders, each by more than any stated margin, and it's otherwise too close to tell if one is within that margin. Signs are counted likewise. A percentage is null where the mean size is within the margin. Agreement between methods doesn't show that they're right.", "quantities": [{"quantity": "the harmonic wavenumber of the highest local vibrational mode of the defect's light atoms and their neighbours, in cm⁻¹", "methods_and_checks": ["Plane-wave PAW DFT in VASP, by finite displacements, in cells of 64 to 224 sites. Each method relaxes the defect itself, on one fixed lattice. A mode counts as local only outside the host's phonon bands, so a defect with none may still vibrate faster than one whose mode lies in a gap between them. Another method's value is for the mode that is highest in r²SCAN, though it may not be that method's own highest. It's r²SCAN's value times their ratio, which may be from a smaller cell or fewer k-points. A small v is a vacancy. For modes of heavier atoms, r²SCAN passed a check against 45 measured lines in semiconductors, with none in an oxide. It found no mode for one. Its harmonic values of the rest were 2.0% off on average and 9% at worst, and its changes between defects in one host were 8% off, with the right sign in 269 of the 270 that were over 3%. HSE06 was about 2% off, and PBEsol and RPBE 3 to 4% too low."], "members": [{"member": "+2", "note": "In r²SCAN it lies 23% above the host's phonon bands. The light atom with the largest share is N (55%), which is nearest to O at 1.41 Å and O at 1.45 Å.", "r²SCAN": 989.0, "HSE06": 1047.0, "PBEsol": 981.0, "RPBE": 962.0}, {"member": "+3", "note": "In r²SCAN it lies 54% above the host's phonon bands. The light atom with the largest share is N (56%), which is nearest to O at 1.30 Å and O at 1.36 Å.", "r²SCAN": 1245.0, "HSE06": 1330.0, "PBEsol": 1218.0, "RPBE": 1198.0}, {"member": "+4", "note": "In r²SCAN it lies 81% above the host's phonon bands. The light atom with the largest share is N (57%), which is nearest to O at 1.23 Å and O at 1.26 Å. Its form may be metastable in r²SCAN.", "r²SCAN": 1455.0, "HSE06": 1576.0, "PBEsol": 1420.0, "RPBE": 1405.0}], "agreement": {"margin": 10.0, "all methods": {"on_each_member's_sign": {"agree": 3, "disagree": 0}, "on_each_pair's_order": {"agree": 3, "disagree": 0}}, "HSE06 against r²SCAN": {"on_each_member's_sign": {"agree": 3, "disagree": 0}, "on_each_pair's_order": {"agree": 3, "disagree": 0}, "mean_difference": 88.0, "mean_absolute_difference_as_percent_of_the_mean_size": 7.2, "mean_absolute_difference_in_changes_between_members_as_percent_of_their_mean_size": 13.5}, "PBEsol against r²SCAN": {"on_each_member's_sign": {"agree": 3, "disagree": 0}, "on_each_pair's_order": {"agree": 3, "disagree": 0}, "mean_difference": -23.3, "mean_absolute_difference_as_percent_of_the_mean_size": 1.9, "mean_absolute_difference_in_changes_between_members_as_percent_of_their_mean_size": 5.8}, "RPBE against r²SCAN": {"on_each_member's_sign": {"agree": 3, "disagree": 0}, "on_each_pair's_order": {"agree": 3, "disagree": 0}, "mean_difference": -41.3, "mean_absolute_difference_as_percent_of_the_mean_size": 3.4, "mean_absolute_difference_in_changes_between_members_as_percent_of_their_mean_size": 4.9}}}]}